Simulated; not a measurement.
{"formula": "FrHg3Cl7", "space_group": "C2/m", "property": "relaxed structure and formation energy", "method": {"name": "r²SCAN+rVV10", "program": "dft", "known_error": "On compounds with a large volume per atom in our tests, it missed measured formation enthalpies by 0.06 eV per atom and volumes by 1.7% on average."}, "notes": ["The values with spin–orbit coupling rest on a further run, with no atom moved. All the others leave it out.", "The hull is built from a list of measured and predicted phases of these elements, in the same method. Most of those were relaxed by a learned potential and then loosely by DFT, which in a few left the potential's cell as it was.", "A label such as Hg1 counts that element's sites, in the structure's order.", "The formation energy is relative to bcc Fr (a calculated form, as the solid has never been made), solid Hg and Cl₂ molecules.", "Our list of phases has no other structure of this formula, so none was compared.", "Nearly all the compounds of Fr from which the hull is built are copies of like elements' compounds, so a missing competing phase is likelier than usual.", "Francium has no stable isotope, so this crystal is radioactive.", "The gap of a halide in r²SCAN+rVV10 is typically 25 to 35% too narrow, by our tests."], "values": {"formation_energy_eV_per_atom": -1.113, "energy_above_hull_meV_per_atom": 25, "band_gap_eV": 2.6, "gap_is_direct": false, "least_direct_gap_eV": 2.66, "density_g_per_cm3": 5.76, "volume_Å3_per_atom": 28.1, "magnetic_order": "none", "formation_energy_with_spin_orbit_eV_per_atom": -1.109, "band_gap_with_spin_orbit_eV": 2.57, "least_direct_gap_with_spin_orbit_eV": 2.6, "dimensions_of_bonding": 3, "is_polar": false, "nearest_neighbours_Å": {"Hg–Cl": 2.33, "Fr–Cl": 3.35}, "neighbours": {"Fr": "12 Cl at 3.35 to 3.98 Å [distorted FrCl₁₂ icosahedron]", "Hg1": "6 Cl (2 at 2.33 and 4 at 3.07 Å, the nearest two 180° apart)", "Hg2": "5 Cl (2 at 2.38, 1 at 2.81 and 2 at 3.12 Å, the nearest two 167° apart) [2 more Cl at 3.39 Å]", "Cl1": "2 Hg at 2.81 Å (180° apart) and 2 Fr at 3.35 Å", "Cl2": "3 Hg (1 at 2.33 and 2 at 3.12 Å) and 1 Fr at 3.56 Å", "Cl3": "3 Hg (1 at 2.38, 1 at 3.07 and 1 at 3.39 Å) and 2 Fr at 3.74 and 3.98 Å"}, "lowest_mixture_of_other_formulas": [{"formula": "FrHg5Cl11", "space_group": "C2/m", "share_of_atoms": 0.773, "formation_energy_eV_per_atom": -1.036, "structure_is_by_analogy": true}, {"formula": "FrHgCl3", "space_group": "P3_2", "share_of_atoms": 0.227, "formation_energy_eV_per_atom": -1.484, "structure_is_by_analogy": true}], "energy_above_that_mixture_meV_per_atom": 25}, "structure": {"cell": {"a": 8.752, "b": 10.542, "c": 6.703, "beta": 91.89}, "sites": [["Fr", "2a", 0, 0, 0], ["Hg", "2b", 0, 0.5, 0], ["Hg", "4h", 0, 0.2663, 0.5], ["Cl", "2c", 0, 0, 0.5], ["Cl", "4i", 0.3518, 0, 0.2833], ["Cl", "8j", 0.1716, 0.2909, 0.2341]], "relaxed_in": "r²SCAN+rVV10", "before_relaxation": {"source": "a guess, made by putting other elements into another crystal's structure, with its cell estimated from like compounds, by learned potentials and a fit to DFT's volumes", "space_group": "C2/m", "cell": {"a": 9.759, "b": 10.693, "c": 6.676, "beta": 96.52}, "sites": [["Fr", "2a", 0, 0, 0], ["Hg", "2b", 0, 0.5, 0], ["Hg", "4h", 0, 0.2674, 0.5], ["Cl", "2c", 0, 0, 0.5], ["Cl", "4i", 0.3509, 0, 0.2547], ["Cl", "8j", 0.1464, 0.2849, 0.2407]]}}, "notes_on_the_results": {"notes": ["DFT reaches this structure both by itself and after a learned potential has taken the relaxation's first steps. No distortion of lower symmetry was looked for, except any that an order of spins or orbitals brings, so the crystal may be unstable against one.", "Through its 6 Cl, Hg1 shares edges with 4 Hg. Through its 5 Cl, Hg2 shares edges with 3 Hg, and a corner with 1 Hg (Hg–Cl–Hg 180°). That count leaves out Fr.", "The crystal's strongest bonds, judged by their lengths, formed layers before its relaxation, and now form a three-dimensional network. A bond that joins them, Fr–Cl, has shortened from 4.59 to 3.98 Å.", "No moments survive from a start with parallel spins.", "The band gap is indirect, from the zone-boundary point k = (0.5, 0.5, 0) to Γ. The least direct gap lies at Γ. Here k is in the reciprocal axes of the conventional cell."]}, "run_times": {"relaxation_and_ground_state": ["The learned potential PET-MAD, first guess at the structure, which DFT may not use (11 atoms): 10 s on 4 vCPUs (Intel Xeon).", "r²SCAN+rVV10 single point, 3 runs (11 atoms): from 36 s (3×3×3 k-mesh) to 49 s (30 k-points, spin-polarised) on 4 vCPUs (Intel Xeon), summing to 2.2 min.", "r²SCAN+rVV10 single point (11 atoms, 144 k-points): 11 s on 16 vCPUs (Intel Xeon).", "r²SCAN+rVV10 relaxation, 2 runs (11 atoms): 47 s (24 k-points, 8 steps) and 49 s (30 k-points, 7 steps) on 16 vCPUs (Intel Xeon).", "r²SCAN+rVV10 relaxation (11 atoms, 24 k-points, 2 steps): 31 s on 4 vCPUs (Intel Xeon).", "r²SCAN+rVV10 single point with band energies (11 atoms, 36 k-points, bands at 76 k-points): 18 s on 16 vCPUs (Intel Xeon).", "r²SCAN+rVV10 single point with band energies, 2 runs (11 atoms, 36 k-points): 23 s (bands at 28 k-points) and 26 s (bands at 15 k-points) on 4 vCPUs (Intel Xeon).", "r²SCAN+rVV10+SOC single point with band energies (11 atoms, 3×3×3 k-mesh, bands at 12 k-points): 32 s on 16 vCPUs (Intel Xeon).", "Together these used 57 vCPU-minutes."]}}